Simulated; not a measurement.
{"property": "nucleation of a metal on a surface: a small cluster, flat against heaped", "metal": "Zn", "atoms": 6, "substrate": "Ag(111)", "series": ["Zn clusters on Ag(111), by the number of atoms", "Clusters of 6 atoms on Ag(111), by the metal", "Clusters of 6 Zn atoms, by the substrate"], "slab": "The slab was cut from the bulk crystal, and its lowest 32 atoms are held. Its cell has 64 atoms.", "method": "Plane-wave PAW DFT, with a dipole correction, a 3×3 k-mesh and 0.15 eV of Gaussian smearing, from which the energies are extrapolated to none. r²SCAN+rVV10 (cutoff 450 eV) chose the structures. RPBE (420 eV) and PBEsol (420 eV) relaxed those again wherever they give a value, with no wider search. Each of these has its own lattice constant. In the DFT code each final energy had a search for lower electronic states with collinear spins, which doesn't try every magnetic order. There is no spin–orbit, zero-point or thermal term, and no vibrations were calculated. The free atom is in each method's lowest state, which needn't be the real atom's.", "search": "The learned potentials PET-MAD-S v1.6.0 and PET-OMat-S v1.0.0 (with D3) relaxed 200 random, grown and altered starts, and any that split or came within 4.3 Å of its periodic image was dropped. r²SCAN+rVV10 at 450 eV on a 2×2 k-mesh shifted off Γ began to relax 20 of their low structures, and went on with 6, of which 4 had the full settings. A potential also chose some of the relaxations' steps, but every structure here ends on DFT's own forces (at most 0.06 eV/Å, or 0.08 in the other relaxed methods).", "definitions": "A cluster is heaped if an atom sits on top of others, or stands over 1.2 Å above one and clearly further from the slab, so an upright one counts. Any other is called flat, and can be tilted, puckered or even three-dimensional. Either may be a saddle. One under which a bond of the slab has parted counts apart, as reacted. Reactions, alloying and defects weren't searched for. But for their difference, the energies are of the lower of flat and heaped, and a positive binding is a gain.", "known_errors": "This method missed our own marks against measurements. In r²SCAN+rVV10, dimers' binding on metals had a median error of 47% (0.09 eV; always guessing the measured median gives 34%), too strong in 6 of 14, with the right sign in 10 of 11 changes over 0.1 eV. Lone atoms' binding, nearly all on metals, had a median error of 26% (0.53 eV; always guessing the measured median gives 15%), too strong in 21 of 26, with the right sign in 48 of 62 changes over 0.1 eV. Whether the flat cluster of six is the lower gave the observed wetting in 50 of 59 pairs, and wrongly said 'wets' in 9 and 'does not wet' in 0, while guessing that metals alone are wetted gets 50. No nitride, silica or passivated face was among these. A search of twice the effort from another seed, on 25 random pairs of this sort, ended over 0.1 eV lower for 8 of 129 structures and as much higher for 1 (by at most 1.2 eV, or 11% of that one's binding against free atoms). It found 6 forms that the first hadn't, and missed 3. With a denser mesh (and a metal one layer thicker) or a wider sheet, the binding per atom of 12 clusters of four against free atoms moved by at most 0.09 eV (2%). Heaped less flat moved by at most 0.11 eV (10% of its mean size), but for one case whose new search missed the lowest heap, by 2.0 eV.", "energies_eV": {"heaped less flat, for the whole cluster (positive if flat is lower)": {"r²SCAN+rVV10": 0.05, "RPBE": 0.03, "PBEsol": 0.07}, "binding per atom, against lone adatoms": {"r²SCAN+rVV10": 0.32, "RPBE": 0.2, "PBEsol": 0.24}, "binding of the last atom, against a lone adatom": {"r²SCAN+rVV10": 0.57, "RPBE": 0.37, "PBEsol": 0.47}, "energy per atom over the bulk metal": {"r²SCAN+rVV10": 0.29, "RPBE": 0.19, "PBEsol": 0.23}, "binding per atom, against free atoms": {"r²SCAN+rVV10": 1.4, "RPBE": 0.55, "PBEsol": 1.35}, "binding against two clusters, of 4 and 2 atoms": {"r²SCAN+rVV10": 0.95, "RPBE": 0.63, "PBEsol": 0.84}, "binding against two clusters, of 3 and 3 atoms": {"r²SCAN+rVV10": 0.71, "RPBE": 0.45, "PBEsol": 0.6}}, "agreement_on_the_sign": {"heaped less flat, for the whole cluster (positive if flat is lower)": "too close to tell, as a value is within 0.05 eV of zero", "binding per atom, against lone adatoms": "all 3 methods agree"}, "structures_in_r²SCAN+rVV10": {"surface_cell_ang": [[11.53, 0.0], [5.77, 9.99]], "flat": {"shape": "planar", "raised_atoms": 0, "distances_between_neighbours_ang": [2.59, 2.59, 2.59, 2.59, 2.6, 2.6, 2.67, 2.67, 2.67], "each_atom's_nearest_in_the_slab_ang": ["Ag 2.60, Ag 2.60, Ag 2.76", "Ag 2.75, Ag 2.75, Ag 2.77", "Ag 2.75, Ag 2.75, Ag 2.77", "Ag 2.60, Ag 2.60, Ag 2.76", "Ag 2.60, Ag 2.60, Ag 2.76", "Ag 2.75, Ag 2.75, Ag 2.77"], "heights_over_the_clean_slab's_highest_atom_but_H_ang": [2.04, 2.11, 2.1, 2.04, 2.04, 2.1], "largest_move_of_a_slab_atom_but_H_ang": 0.19, "bader_charge_e": 0.65, "atoms'_Hirshfeld_moments_muB": [0.0, 0.0, 0.0, 0.0, 0.0, 0.0], "moment_of_the_cell_muB": 0.0, "work_function_eV": 4.31, "binding_within_the_cluster_lifted_off_and_frozen_eV": 1.62, "binding_of_that_frozen_cluster_to_the_slab_eV": 6.78, "distance_to_its_periodic_image_ang": 6.3, "atoms_from_its_middle_ang": ["Zn 0.00 2.99 -0.03", "Zn 1.34 0.77 0.03", "Zn 0.00 -1.54 0.03", "Zn -2.59 -1.50 -0.03", "Zn 2.59 -1.49 -0.03", "Zn -1.34 0.77 0.03"], "nearest_slab_atoms_ang": ["Ag 1.52 2.51 -2.09", "Ag 2.94 0.06 -2.09", "Ag 1.42 -2.57 -2.08", "Ag -1.52 2.51 -2.08", "Ag -1.42 -2.57 -2.09", "Ag -2.94 0.06 -2.09", "Ag -4.31 -2.49 -1.95", "Ag 0.00 4.98 -1.95", "Ag 4.31 -2.49 -1.95", "Ag 0.00 0.00 -2.27"]}, "heaped": {"shape": "three-dimensional", "raised_atoms": 1, "distances_between_neighbours_ang": [2.49, 2.53, 2.53, 2.58, 2.58, 2.61, 2.61, 2.67, 2.76, 2.76], "each_atom's_nearest_in_the_slab_ang": ["Ag 2.61, Ag 2.68, Ag 2.71", "Ag 2.57, Ag 2.68", "Ag 2.61, Ag 2.68, Ag 2.71", "Ag 2.64, Ag 2.64, Ag 2.70", "Ag 3.43", "Ag 2.57, Ag 2.68"], "heights_over_the_clean_slab's_highest_atom_but_H_ang": [2.04, 2.1, 2.04, 2.0, 3.18, 2.1], "largest_move_of_a_slab_atom_but_H_ang": 0.14, "bader_charge_e": 0.66, "atoms'_Hirshfeld_moments_muB": [0.0, 0.0, 0.0, 0.0, 0.0, 0.0], "moment_of_the_cell_muB": 0.0, "work_function_eV": 4.18, "binding_within_the_cluster_lifted_off_and_frozen_eV": 1.79, "binding_of_that_frozen_cluster_to_the_slab_eV": 6.57, "distance_to_its_periodic_image_ang": 7.0, "atoms_from_its_middle_ang": ["Zn 0.88 -2.05 -0.21", "Zn 0.57 2.28 -0.14", "Zn 2.21 0.26 -0.21", "Zn -1.93 1.11 -0.24", "Zn -0.03 0.02 0.94", "Zn -1.69 -1.63 -0.14"], "nearest_slab_atoms_ang": ["Ag -2.15 -0.44 -2.36", "Ag -0.70 2.08 -2.36", "Ag 2.26 -2.97 -2.22", "Ag 3.71 -0.47 -2.22", "Ag -0.65 -3.00 -2.19", "Ag 2.28 2.06 -2.19", "Ag -3.56 2.06 -2.18", "Ag 0.75 -0.43 -2.38", "Ag 0.80 4.51 -2.13", "Ag -3.51 -2.95 -2.13"]}}, "lone_adatom": {"binding_against_the_free_atom_eV": {"r²SCAN+rVV10": 1.08, "RPBE": 0.35, "PBEsol": 1.11}, "in_r²SCAN+rVV10": {"each_atom's_nearest_in_the_slab_ang": ["Ag 2.61, Ag 2.61, Ag 2.61"], "heights_over_the_clean_slab's_highest_atom_but_H_ang": [1.96], "largest_move_of_a_slab_atom_but_H_ang": 0.05, "bader_charge_e": 0.19, "atoms'_Hirshfeld_moments_muB": [0.0], "moment_of_the_cell_muB": 0.0, "work_function_eV": 4.23}}, "free_atom's_unpaired_electrons": {"r²SCAN+rVV10": 0.0, "RPBE": 0.0, "PBEsol": 0.0}, "bulk_metal_cohesive_energy_eV": {"r²SCAN+rVV10": 1.69, "RPBE": 0.74, "PBEsol": 1.58}, "clean_slab_in_r²SCAN+rVV10": {"work_function_eV": 4.53}, "other_runs": "Those of the lone adatom, the clean slab and the other references are in this pair's record of two atoms, and each smaller cluster's in its own.", "run_times": ["search for a cluster's structures on the learned potential PET-MAD-S v1.6.0 (70 atoms): 666 s on 8 vCPUs (AMD EPYC).", "search for a cluster's structures on the learned potential PET-OMat-S v1.0.0 (70 atoms): 180 s on 8 vCPUs (AMD EPYC).", "r²SCAN+rVV10 points of a first look at a cluster (first steps chosen on PET-MAD-S v1.6.0, corrected to them), in the DFT code, 11 runs (70 atoms): 17 to 19 s each on one H100.", "r²SCAN+rVV10 points of a first look at a cluster (first steps chosen on PET-OMat-S v1.0.0, corrected to them), in the DFT code, 9 runs (70 atoms): 16 to 18 s each on one H100.", "r²SCAN+rVV10 points that relax a cluster, with the search for lower states (first steps chosen on PET-MAD-S v1.6.0, corrected to them), in the DFT code, 3 runs (70 atoms): 37 to 44 s each on one H100.", "r²SCAN+rVV10 points that relax a cluster, with the search for lower states (first steps chosen on PET-OMat-S v1.0.0, corrected to them), in the DFT code (70 atoms): 36 s on one H100.", "RPBE points that relax a cluster, with the search for lower states (first steps chosen on PET-MAD-S v1.6.0, corrected to them), in the DFT code, 2 runs (70 atoms): 27 to 28 s each on one H100.", "PBEsol points that relax a cluster, with the search for lower states (first steps chosen on PET-MAD-S v1.6.0, corrected to them), in the DFT code, 2 runs (70 atoms): 26 s each on one H100.", "r²SCAN+rVV10 single points of a cluster lifted off its slab, with the search for lower states, in the DFT code, 2 runs (6 atoms): 9 to 10 s each on one H100."]}